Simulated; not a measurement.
{"material": "R-3c AlF₃(01-12) on Fm-3m Li₂S(111)", "family": "junctions of semiconductors and insulators", "design": {"substrate": "Li2S", "film": "AlF3", "fit": 1}, "method": "One abrupt interface between two stoichiometric slabs in vacuum, at 0 K, with the film strained to the substrate. Indices are on the axes of each space group's standard setting. Each crystal was relaxed beforehand in r²SCAN+rVV10 in VASP. The learned potential PET-MAD ranked its faces and endings, and with D3 chose the arrangement, and but for magnetic metals and some other magnets set the film's thinning and inner displacements and each slab's far face, which DFT holds as they are. r²SCAN+rVV10 in our DFT code (PAW, 480 eV, dipole correction) relaxed up to 6 Å on each side of the interface, and the same atoms of each slab alone, for up to three pairs of endings. The values are those of the pair with the highest work of separation less the cost of its two cuts, which is the potential's less what the bare slabs gain in DFT. Band edges are those of the unstrained bulk crystals in HSE06, plus any spin–orbit shift from r²SCAN in VASP, lined up by the atoms' potentials in each slab's middle, and followed to the interface along any field there.", "check_against_measurements": {"summary": "The valence offsets were compared with published measurements on 103 pairs, whatever face was measured, and the conduction offsets on 40, many of them derived from measured gaps. They were 0.91 and 0.93 eV off (root mean square). Half of the valence offsets were within 0.38 eV, but 19 missed by over 1 eV, and the worst by 3.9 eV. Sorted afterwards, those with a face that is said to be made neutral by a partly filled plane, or with a warning of a field, did no better than predicting no change, and those with a gap of over 6 eV were about 1.2 eV off. The work and the dipole are unchecked. About a fifth of the library was added after this comparison: most of its magnets, ordered alloys and semimetals, every crystal of over 24 atoms, and those with Pr, Nd or a noble gas.", "properties": {"valence offset": {"bar": "missed, with a mean error in a change of 0.92 eV, against a bar of 0.35 and 1.76 for predicting no change", "least_change_taken_as_resolved": "0.95 eV"}, "conduction offset": {"bar": "missed, with a mean error in a change of 0.70 eV, against a bar of 0.35 and 1.42 for predicting no change", "least_change_taken_as_resolved": "0.95 eV"}}}, "known_limit": "Our DFT code often warns that a k-mesh, which is shifted off Γ, lacks the crystal's symmetry. For 107 bulk crystals with that warning, the HSE06 gaps were within 0.1 eV of VASP's. Its effect on the slabs is untested.", "warnings": ["Nothing tests how far the two crystals would react in time, or whether this interface could be grown. Other faces, endings or oxygen contents can give very different values."], "caution": "Some of these results are doubtful; see the notes after them.", "substrate": {"formula": "Li2S", "space_group": "Fm-3m", "lattice_lengths_A": [5.66, 5.66, 5.66], "face": "(111)", "cells_in_the_ending": 1, "outer_planes_before_relaxing": "Li, S at 0.8 Å, Li at 1.6 Å", "on_the_relaxed_bare_face": "each element's outermost atom lies at a depth of 0.0 Å for Li and 0.7 Å for S", "hse06_gap_eV": 4.32, "r2scan_rvv10_gap_without_spin_orbit_coupling_eV": 3.8, "spin_orbit_coupling_included": false, "bare_ionisation_energy_eV": 5.18, "bare_electron_affinity_eV": 0.86}, "film": {"formula": "AlF3", "space_group": "R-3c", "lattice_lengths_A": [4.795, 4.795, 12.48], "face": "(01-12)", "cells_in_the_ending": 1, "outer_planes_before_relaxing": "F, F₂ at 1.4 Å, Al₂ at 1.7 Å, F₂ at 2.1 Å (the cut goes through a plane of F₂, and leaves it partly filled, with F)", "on_the_relaxed_bare_face": "each element's outermost atom lies at a depth of 0.0 Å for F and 1.6 Å for Al", "note": "The lattice lengths are the unstrained crystal's, and the bare levels the strained film's.", "hse06_gap_eV": 10.75, "r2scan_rvv10_gap_without_spin_orbit_coupling_eV": 9.22, "spin_orbit_coupling_included": false, "bare_ionisation_energy_eV": 13.52, "bare_electron_affinity_eV": 2.77}, "fit": "3 cells of AlF₃(01-12) on 5 of Li₂S(111), with [20-2-1] along [1-21], in 69.4 Å² and 234 atoms; the film is strained by +1.0% and −4.5% in the plane and −0.1% along its normal", "values": {"valence_offset_eV": -8.46, "conduction_offset_eV": -2.04, "work_of_separation_J_per_m2": 0.3, "shortest_distance_across_A": 1.86, "interface_dipole_eV": -0.13, "alignment": "staggered (type II), with the lower conduction edge in AlF₃ and the higher valence edge in Li₂S"}, "standard_errors": {}, "definitions": {"valence_offset_eV": "The film's valence edge less the substrate's.", "conduction_offset_eV": "The film's conduction edge less the substrate's.", "work_of_separation_J_per_m2": "The energy to part the interface into two relaxed slabs, with the film still strained.", "shortest_distance_across_A": "The shortest distance between an atom of the substrate and one of the film.", "interface_dipole_eV": "How far joining raises the film's levels against the substrate's, from where a common vacuum level puts them."}, "search": ["the learned potential PET-MAD, with D3's dispersion, relaxed 32 placings, and has a work of separation of 0.62 J/m² for this one", "Li₂S ends, before relaxing and in one cell of its face, in Li, S at 0.8 Å, Li at 1.6 Å", "AlF₃ ends, before relaxing and in one cell of its face, in F, F₂ at 1.4 Å, Al₂ at 1.7 Å, F₂ at 2.1 Å (the cut goes through a plane of F₂, and leaves it partly filled, with F)"], "other_endings": [], "bonding": "shortest distance across 1.86 Å (F–Li, the film's atom first); contacts within 1.17 times their covalent radii and 0.7 Å of both atoms' shortest: F–Li 4.3 per nm² at 1.86–2.01 Å", "structure": {"cell_A": [[0.0, 6.932, 0.0], [-10.005, -3.466, 0.0], [0.0, 0.0, 53.76]], "symbols": "Li S Li Li S Li Li S Li Li S Li Li S Li Li S Li Li S Li Li S Li Li S Li Li S Li Li S Li Li S Li Li S Li Li S Li Li S Li Li S Li Li S Li Li S Li Li S Li Li S Li Li S Li Li S Li Li S Li Li S Li Li S Li Li S Li Li S Li Li S Li Li S Li Li S Li F F F Al Al F F F F F F Al Al F F F F F F Al Al F F F F F F Al Al F F F F F F Al Al F F F F F F Al Al F F F F F F Al Al F F F F F F Al Al F F F F F F Al Al F F F F F F Al Al F F F F F F Al Al F F F F F F Al Al F F F F F F Al Al F F F F F F Al Al F F F F F F Al Al F F F F F F Al Al F F F F F F Al Al F F F F F F Al Al F F F", "substrate_atoms": 90, "positions_from_the_learned_potential_A": [[-4.0, 0.0, 6.67], [-6.0, 1.16, 7.33], [-8.0, 2.31, 8.17], [-6.0, 1.15, 9.79], [-8.0, 2.31, 10.61], [-4.0, -0.0, 11.41], [-8.0, 2.31, 13.05], [-4.0, 0.0, 13.86], [-6.0, 1.16, 14.68], [-4.0, 0.0, 16.31], [-6.0, 1.16, 17.13], [-8.0, 2.31, 17.95], [-6.0, 1.16, 19.58], [-8.01, 2.31, 20.35], [-3.99, 0.01, 21.24], [-8.04, 2.27, 22.8], [-7.98, -0.05, 23.57], [-6.03, 1.11, 24.22], [-10.0, -3.46, 6.67], [-2.0, 1.16, 7.33], [-4.0, 2.31, 8.17], [-2.0, 1.15, 9.79], [-4.0, 2.31, 10.61], [-0.0, 0.0, 11.41], [-4.0, 2.31, 13.05], [-0.0, -0.0, 13.86], [-2.0, 1.16, 14.68], [-0.0, -0.0, 16.31], [-2.0, 1.16, 17.13], [-4.0, 2.31, 17.95], [-2.0, 1.16, 19.58], [-3.99, 2.32, 20.37], [-0.02, 0.01, 21.24], [-3.96, 2.35, 22.89], [-4.01, 0.02, 23.63], [-2.02, 1.22, 24.54], [-2.0, 3.47, 6.67], [-4.0, 4.62, 7.33], [-6.0, -1.15, 8.17], [-4.0, 4.62, 9.79], [-6.0, -1.16, 10.61], [-2.0, 3.47, 11.41], [-6.0, -1.16, 13.05], [-2.0, 3.47, 13.86], [-4.0, 4.62, 14.68], [-2.0, 3.47, 16.31], [-4.0, 4.62, 17.13], [-6.0, -1.16, 17.95], [-4.0, 4.62, 19.58], [-6.0, -1.16, 20.35], [-2.0, 3.5, 21.28], [-5.96, -1.19, 22.8], [-6.03, 3.41, 23.58], [-4.19, 4.69, 24.61], [-6.0, 3.47, 6.67], [-8.0, -2.31, 7.33], [-10.0, -1.15, 8.17], [-8.0, -2.31, 9.79], [-10.0, -1.16, 10.61], [-6.0, 3.47, 11.41], [-10.01, -1.16, 13.05], [-6.0, 3.47, 13.86], [-8.0, -2.31, 14.68], [-6.0, 3.47, 16.31], [-8.0, -2.31, 17.13], [-10.01, -1.16, 17.95], [-8.0, -2.31, 19.58], [-0.01, 2.31, 20.37], [-6.0, 3.44, 21.2], [-0.05, 2.35, 22.89], [-10.0, -3.45, 23.65], [-7.99, -2.35, 24.17], [-8.0, 0.0, 6.67], [-10.0, 1.16, 7.33], [-2.0, 5.78, 8.17], [-10.0, 1.15, 9.79], [-2.0, 5.78, 10.61], [-8.0, 0.0, 11.41], [-2.0, 5.78, 13.05], [-8.0, 0.0, 13.86], [-0.0, 4.62, 14.68], [-8.0, 0.0, 16.31], [0.0, 4.62, 17.13], [-2.0, 5.78, 17.95], [0.0, 4.62, 19.58], [-2.0, 5.78, 20.37], [-8.01, -0.02, 21.19], [-2.0, 5.79, 22.93], [-2.0, 3.54, 23.72], [-9.82, 1.2, 24.61], [-6.92, 4.42, 47.09], [-4.56, -1.01, 45.68], [-2.56, 4.56, 45.85], [-7.48, 4.25, 45.52], [-4.14, 4.3, 45.17], [-3.85, 2.57, 45.13], [-5.82, 3.88, 44.9], [-3.79, 4.73, 43.53], [-4.59, 0.62, 43.67], [-4.69, 2.75, 42.21], [-5.96, -2.04, 42.29], [-4.31, 4.48, 41.83], [-7.64, -2.46, 41.91], [-3.92, -0.71, 41.53], [-2.64, 4.08, 41.46], [-7.32, -2.05, 40.14], [-4.75, 4.22, 40.14], [-4.82, -0.58, 38.74], [-2.76, 5.02, 38.82], [-7.77, -2.31, 38.41], [-4.43, 4.62, 38.41], [-4.05, 2.89, 38.07], [-6.11, 4.22, 38.01], [-4.12, 5.02, 36.68], [-4.88, 0.89, 36.68], [-4.95, 3.02, 35.29], [-6.23, -1.77, 35.37], [-4.57, 4.76, 34.96], [-7.9, -2.18, 34.96], [-4.18, -0.44, 34.62], [-2.9, 4.35, 34.55], [-7.58, -1.78, 33.23], [-5.02, 4.49, 33.23], [-5.14, -0.29, 31.82], [-3.08, 5.34, 31.91], [-8.07, -2.02, 31.57], [-4.74, 4.91, 31.5], [-4.36, 3.18, 31.13], [-6.42, 4.51, 31.05], [-4.46, 5.32, 29.68], [-5.28, 1.19, 29.84], [-5.23, 3.38, 28.2], [-6.57, -1.4, 28.32], [-4.85, 5.17, 27.89], [-4.93, 1.65, 28.23], [-4.5, 0.04, 27.69], [-3.11, 4.85, 27.51], [-5.22, 4.99, 26.24], [-3.59, 0.96, 47.09], [-1.22, 2.46, 45.68], [-9.23, -2.37, 45.85], [-4.15, 0.78, 45.52], [-0.81, 0.84, 45.17], [-0.52, 6.04, 45.13], [-2.48, 0.41, 44.9], [-0.46, 1.27, 43.53], [-1.26, 4.08, 43.67], [-1.36, 6.21, 42.21], [-2.62, 1.43, 42.29], [-0.97, 1.01, 41.83], [-4.31, 1.01, 41.91], [-0.58, 2.76, 41.53], [-9.31, -2.85, 41.46], [-3.99, 1.41, 40.14], [-1.42, 0.75, 40.14], [-1.48, 2.88, 38.74], [-9.43, -1.91, 38.82], [-4.44, 1.16, 38.41], [-1.1, 1.15, 38.41], [-0.71, 6.36, 38.07], [-2.77, 0.75, 38.01], [-0.78, 1.55, 36.68], [-1.55, 4.35, 36.68], [-1.62, -0.45, 35.29], [-2.89, 1.7, 35.37], [-1.23, 1.29, 34.96], [-4.57, 1.29, 34.96], [-0.84, 3.03, 34.62], [-9.57, -2.58, 34.55], [-4.25, 1.69, 33.23], [-1.68, 1.03, 33.23], [-1.81, 3.17, 31.85], [-9.74, -1.6, 31.9], [-4.73, 1.45, 31.57], [-1.41, 1.44, 31.5], [-1.03, -0.29, 31.13], [-3.09, 1.05, 31.05], [-1.1, 1.87, 29.72], [-1.94, 4.62, 29.87], [-1.89, -0.1, 28.34], [-3.25, 2.1, 28.47], [-1.56, 1.69, 27.96], [-1.56, 5.11, 28.28], [-1.15, 3.48, 27.71], [-9.84, -2.09, 27.53], [-2.09, 1.44, 26.36], [-0.25, 4.42, 47.09], [-7.89, 2.46, 45.68], [-5.89, 1.1, 45.85], [-0.81, 4.25, 45.52], [-7.48, 0.84, 45.17], [-7.19, -0.9, 45.13], [-9.15, 0.41, 44.9], [-7.13, 1.27, 43.53], [-7.93, 4.08, 43.67], [-8.03, -0.72, 42.21], [-9.29, 1.43, 42.29], [-7.64, 1.01, 41.83], [-0.97, 4.47, 41.91], [-7.25, 2.76, 41.53], [-5.98, 0.61, 41.46], [-0.65, 4.88, 40.14], [-8.09, 0.75, 40.14], [-8.15, 2.88, 38.74], [-6.1, 1.56, 38.82], [-1.1, 4.62, 38.41], [-7.77, 1.15, 38.41], [-7.38, -0.57, 38.07], [-9.44, 0.75, 38.01], [-7.45, 1.55, 36.68], [-8.22, -2.58, 36.68], [-8.29, -0.45, 35.29], [-9.56, 1.7, 35.37], [-7.9, 1.29, 34.96], [-1.23, 4.76, 34.96], [-7.51, 3.03, 34.62], [-6.24, 0.89, 34.55], [-0.91, 5.15, 33.23], [-8.35, 1.03, 33.23], [-8.47, 3.17, 31.82], [-6.41, 1.87, 31.91], [-1.4, 4.91, 31.58], [-8.08, 1.44, 31.49], [-7.7, -0.29, 31.12], [-9.76, 1.04, 31.06], [-7.76, 1.86, 29.68], [-8.57, -2.3, 29.84], [-8.54, -0.1, 28.26], [-9.9, 2.09, 28.51], [-8.25, 1.69, 27.9], [-8.25, -1.84, 28.23], [-7.85, 3.48, 27.61], [-6.51, 1.38, 27.45], [-8.91, 1.49, 26.34]], "relaxed_positions_A": [[-4.0, 0.0, 6.67], [-6.0, 1.16, 7.33], [-8.0, 2.31, 8.17], [-6.0, 1.15, 9.79], [-8.0, 2.31, 10.61], [-4.0, 0.0, 11.41], [-8.0, 2.31, 13.05], [-4.0, 0.0, 13.86], [-6.0, 1.16, 14.68], [-4.0, 0.0, 16.31], [-6.0, 1.16, 17.13], [-8.0, 2.31, 17.95], [-6.0, 1.16, 19.58], [-8.02, 2.3, 20.39], [-3.99, 0.02, 21.24], [-8.06, 2.27, 22.81], [-7.99, -0.05, 23.7], [-6.02, 1.13, 24.18], [-10.0, -3.46, 6.67], [-2.0, 1.16, 7.33], [-4.0, 2.31, 8.17], [-2.0, 1.15, 9.79], [-4.0, 2.31, 10.61], [0.0, 0.0, 11.41], [-4.0, 2.31, 13.05], [0.0, 0.0, 13.86], [-2.0, 1.16, 14.68], [0.0, 0.0, 16.31], [-2.0, 1.16, 17.13], [-4.0, 2.31, 17.95], [-2.0, 1.16, 19.58], [-3.99, 2.32, 20.4], [-0.02, 0.02, 21.25], [-3.97, 2.36, 22.87], [-4.01, 0.04, 23.7], [-2.03, 1.22, 24.49], [-2.0, 3.47, 6.67], [-4.0, 4.62, 7.33], [-6.0, -1.15, 8.17], [-4.0, 4.62, 9.79], [-6.0, -1.16, 10.61], [-2.0, 3.47, 11.41], [-6.0, -1.16, 13.05], [-2.0, 3.47, 13.86], [-4.0, 4.62, 14.68], [-2.0, 3.47, 16.31], [-4.0, 4.62, 17.13], [-6.0, -1.16, 17.95], [-4.0, 4.62, 19.58], [-6.0, -1.16, 20.39], [-2.0, 3.51, 21.27], [-5.96, -1.19, 22.81], [-6.04, 3.41, 23.62], [-4.16, 4.68, 24.54], [-6.0, 3.47, 6.67], [-8.0, -2.31, 7.33], [-10.0, -1.15, 8.17], [-8.0, -2.31, 9.79], [-10.0, -1.16, 10.61], [-6.0, 3.47, 11.41], [-10.01, -1.16, 13.05], [-6.0, 3.47, 13.86], [-8.0, -2.31, 14.68], [-6.0, 3.47, 16.31], [-8.0, -2.31, 17.13], [-10.01, -1.16, 17.95], [-8.0, -2.31, 19.58], [-0.01, 2.32, 20.42], [-6.01, 3.44, 21.2], [-0.06, 2.36, 22.9], [-10.02, -3.44, 23.72], [-7.99, -2.36, 24.16], [-8.0, 0.0, 6.67], [-10.0, 1.16, 7.33], [-2.0, 5.78, 8.17], [-10.0, 1.15, 9.79], [-2.0, 5.78, 10.61], [-8.0, 0.0, 11.41], [-2.0, 5.78, 13.05], [-8.0, 0.0, 13.86], [0.0, 4.62, 14.68], [-8.0, 0.0, 16.31], [0.0, 4.62, 17.13], [-2.0, 5.78, 17.95], [0.0, 4.62, 19.58], [-2.0, 5.79, 20.41], [-8.01, -0.03, 21.22], [-2.01, 5.8, 22.92], [-2.01, 3.57, 23.8], [-9.88, 1.21, 24.56], [-6.92, 4.41, 47.06], [-4.55, -1.02, 45.64], [-2.55, 4.55, 45.82], [-7.48, 4.24, 45.49], [-4.14, 4.29, 45.13], [-3.85, 2.56, 45.1], [-5.82, 3.87, 44.87], [-3.79, 4.73, 43.49], [-4.59, 0.61, 43.63], [-4.69, 2.74, 42.18], [-5.96, -2.05, 42.26], [-4.31, 4.47, 41.8], [-7.64, -2.47, 41.88], [-3.91, -0.72, 41.49], [-2.64, 4.07, 41.43], [-7.32, -2.06, 40.1], [-4.75, 4.21, 40.1], [-4.82, -0.59, 38.71], [-2.76, 5.02, 38.79], [-7.77, -2.32, 38.38], [-4.43, 4.61, 38.38], [-4.05, 2.88, 38.04], [-6.11, 4.21, 37.97], [-4.12, 5.01, 36.65], [-4.88, 0.88, 36.65], [-4.95, 3.01, 35.25], [-6.23, -1.78, 35.33], [-4.57, 4.75, 34.92], [-7.9, -2.18, 34.93], [-4.18, -0.45, 34.59], [-2.9, 4.34, 34.52], [-7.58, -1.79, 33.2], [-5.01, 4.48, 33.2], [-5.12, -0.3, 31.79], [-3.06, 5.32, 31.89], [-8.05, -2.03, 31.5], [-4.72, 4.91, 31.43], [-4.33, 3.17, 31.12], [-6.4, 4.49, 31.05], [-4.46, 5.31, 29.67], [-5.25, 1.21, 29.79], [-5.2, 3.36, 28.19], [-6.54, -1.43, 28.3], [-4.83, 5.14, 27.83], [-4.9, 1.63, 28.14], [-4.48, 0.0, 27.69], [-3.1, 4.82, 27.53], [-5.2, 4.95, 26.21], [-3.58, 0.95, 47.06], [-1.22, 2.45, 45.64], [-9.22, -2.38, 45.82], [-4.14, 0.77, 45.49], [-0.81, 0.83, 45.13], [-0.51, 6.03, 45.1], [-2.48, 0.4, 44.87], [-0.46, 1.26, 43.49], [-1.26, 4.07, 43.63], [-1.35, 6.2, 42.18], [-2.62, 1.42, 42.26], [-0.97, 1.0, 41.8], [-4.3, 1.0, 41.88], [-0.58, 2.75, 41.49], [-9.31, -2.86, 41.43], [-3.98, 1.4, 40.1], [-1.41, 0.74, 40.1], [-1.48, 2.87, 38.71], [-9.43, -1.92, 38.79], [-4.43, 1.15, 38.38], [-1.1, 1.14, 38.38], [-0.71, 6.35, 38.04], [-2.77, 0.74, 37.97], [-0.78, 1.54, 36.65], [-1.55, 4.35, 36.65], [-1.61, -0.46, 35.25], [-2.89, 1.69, 35.33], [-1.23, 1.28, 34.92], [-4.56, 1.28, 34.93], [-0.84, 3.02, 34.59], [-9.57, -2.59, 34.52], [-4.25, 1.68, 33.2], [-1.68, 1.02, 33.2], [-1.78, 3.15, 31.82], [-9.72, -1.62, 31.88], [-4.73, 1.44, 31.5], [-1.39, 1.44, 31.44], [-1.01, -0.3, 31.14], [-3.07, 1.03, 31.05], [-1.09, 1.84, 29.7], [-1.92, 4.64, 29.83], [-1.84, -0.12, 28.29], [-3.22, 2.05, 28.46], [-1.55, 1.66, 27.89], [-1.51, 5.08, 28.19], [-1.13, 3.44, 27.71], [-9.83, -2.12, 27.5], [-2.13, 1.43, 26.34], [-0.25, 4.41, 47.06], [-7.89, 2.45, 45.64], [-5.89, 1.09, 45.82], [-0.81, 4.24, 45.49], [-7.48, 0.83, 45.13], [-7.18, -0.9, 45.1], [-9.15, 0.4, 44.87], [-7.13, 1.26, 43.49], [-7.93, 4.07, 43.63], [-8.02, -0.73, 42.18], [-9.29, 1.42, 42.26], [-7.64, 1.0, 41.8], [-0.97, 4.47, 41.88], [-7.25, 2.75, 41.49], [-5.97, 0.6, 41.43], [-0.65, 4.87, 40.1], [-8.08, 0.74, 40.1], [-8.15, 2.87, 38.71], [-6.1, 1.55, 38.79], [-1.1, 4.61, 38.38], [-7.77, 1.14, 38.38], [-7.38, -0.58, 38.04], [-9.44, 0.74, 37.97], [-7.45, 1.54, 36.65], [-8.22, -2.59, 36.65], [-8.28, -0.46, 35.25], [-9.56, 1.69, 35.33], [-7.9, 1.28, 34.92], [-1.23, 4.75, 34.93], [-7.51, 3.02, 34.59], [-6.24, 0.88, 34.52], [-0.91, 5.14, 33.2], [-8.35, 1.02, 33.2], [-8.45, 3.16, 31.79], [-6.39, 1.86, 31.89], [-1.39, 4.9, 31.51], [-8.06, 1.44, 31.43], [-7.67, -0.29, 31.13], [-9.74, 1.02, 31.06], [-7.74, 1.83, 29.68], [-8.55, -2.26, 29.79], [-8.51, -0.12, 28.23], [-9.87, 2.05, 28.57], [-8.25, 1.67, 27.85], [-8.23, -1.85, 28.13], [-7.83, 3.44, 27.66], [-6.51, 1.35, 27.46], [-9.01, 1.51, 26.36]], "largest_force_eV_per_A": 0.12}, "notes_on_the_results": {"warnings": ["AlF₃'s bare levels, and so the dipole, are those of its partly filled plane, and may be far from a real surface's. So may the line-up, where the crystals hardly bond."]}, "run_times": ["structure search with the learned potential PET-MAD and D3 (234 atoms): 991 s on 16 vCPUs (AMD EPYC).", "r²SCAN+rVV10 potentials and edges of a bulk crystal in our DFT code, 2 runs (3 to 8 atoms): 6 to 9 s each on 16 vCPUs (AMD EPYC).", "HSE06 band edges of a bulk crystal in our DFT code, 2 runs (3 to 8 atoms): 5 to 10 s each on 16 vCPUs (AMD EPYC, Intel Xeon).", "r²SCAN+rVV10 relaxation of a slab in our DFT code, 3 runs (90 to 234 atoms): 29 to 1,196 s each on 16 vCPUs (AMD EPYC, Intel Xeon).", "r²SCAN+rVV10 single point of a slab in our DFT code, 3 runs (90 to 234 atoms): 25 to 237 s each on 16 vCPUs (AMD EPYC, Intel Xeon)."]}